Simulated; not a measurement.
{"subject": "Segregation of Si to the Σ9 (114)[1-10] symmetric tilt boundary of W (bcc)", "series": ["Guests at the Σ9 (114)[1-10] symmetric tilt boundary of W (bcc), in which the guest changes", "Si at the grain boundaries of W (bcc), in which the boundary changes", "Si at the Σ9 (114)[1-10] symmetric tilt boundary of bcc metals, in which the host changes"], "method": "Plane-wave PAW r²SCAN, at a cutoff of 330 eV, with no spin–orbit coupling, zero-point energy or entropy. The periodic cell has 136 sites and one guest for every 0.85 nm² of the boundary, 9.0 Å from its images. Its size is fixed, and its second boundary, whose atoms are held, is 13.0 Å away. The learned potential PET-MAD proposed forms at the boundary from 68 starts. r²SCAN relaxed 7 of those forms, mostly the likeliest to be lowest. The perfect crystal, in a cell of 128 sites, was searched likewise. The starts had the guest both on sites and in holes, and an atom that it replaces goes to the perfect crystal. A guest beside a vacancy wasn't tried, and a large one may lie lower there. Relaxations ran to 0.015 eV/Å, looser than the program's default, on 4 k-points with a Gaussian smearing of 0.25 eV. Each energy is a single point on 24 k-points, at a smearing of 0.15 eV, with a search for lower electronic states, extrapolated to no smearing. In those the program solves a few k-points and interpolates to the rest, which isn't its default, and the search's trials take a coarser mesh. The other cells' meshes are about as dense. The other methods are such single points on r²SCAN's lowest structures, scaled to their own volume of W: PBEsol (330 eV, lengths × 0.9952) and RPBE (330 eV, lengths × 1.0091). Neighbours are an element's atoms up to 1.25 times as far as its nearest. A segregation energy is a form's energy less that of the guest's lowest form in the perfect crystal, so a negative one means that the boundary binds it. Whether the guest would dissolve or precipitate isn't tested.", "known_errors": "In our tests on 14 cases in metals, twice the area moved the lowest segregation energy by 0.04 eV on average (6% of the mean size, and at most 0.20 eV), and the change in the work of separation by 0.05 eV on average (5% of the mean size, and at most 0.39 eV). Harder searches on other potentials found a form over 0.05 eV lower, in the bulk or at the boundary, in none of 40 random cases, and on the faces in 1 of 40.", "lab_check": "This sort missed its lab check, of segregation energies in metals. Differences between guests' enthalpies in one metal were off by 0.43 eV, or 139% of their measured size. The median of three of our higher-energy boundaries stood for a polycrystal. Ours is the lowest site's energy at 0 K, while a measurement is made hot, and averages over many sites.", "clean_boundary": {"method": "r²SCAN", "crystal": "bcc", "sigma": 9, "disorientation_deg": 38.94, "energy_J_m2": 2.654, "excess_volume_A": 0.35, "work_of_separation_J_m2": 5.47, "roomiest_hole_radius_A": 2.22, "roomiest_hole_radius_in_the_bulk_A": 1.77, "repeat_in_coincidence_cells": 1, "found_by": "A search of 4,197 trials on interatomic potentials, ranked by the learned PET-MAD, varied the grains' slide, the boundary's number of atoms and its repeat, at the crystal's composition. r²SCAN relaxed the lowest candidates, and this is the lowest of those that ended soundly, or the simplest that ties with it."}, "in_the_perfect_crystal": [{"form": "in place of W", "r²SCAN": {"site_without_the_guest": {"neighbours": "14 W at a mean 2.92 Å", "Voronoi_volume_A3": 15.9}, "guest_to_neighbours_A": {"W": [2.75, 2.75, 2.75, 2.75, 2.75, 2.75, 2.75, 2.75, 3.14, 3.14, 3.14, 3.14, 3.14, 3.14]}, "guest_Voronoi_volume_A3": 15.9, "largest_move_of_the_host_A": 0.03, "guest_Bader_charge_e": -0.4}}], "at_the_boundary": [{"form": "in place of W, on the plane (the tightest site)", "such_places_per_nm2": 4.69, "r²SCAN": {"site_without_the_guest": {"neighbours": "11 W at a mean 2.80 Å", "Voronoi_volume_A3": 15.6}, "guest_to_neighbours_A": {"W": [2.56, 2.59, 2.64, 2.65, 2.65, 2.65, 2.65, 2.93, 2.93, 3.0, 3.01]}, "guest_Voronoi_volume_A3": 14.7, "largest_move_of_the_host_A": 0.17, "guest_Bader_charge_e": -0.64, "segregation_energy_eV": -1.72}}, {"form": "interstitial, on the plane", "such_places_per_nm2": 9.39, "r²SCAN": {"nearest_site_of_the_clean_cell_A": 1.74, "guest_to_neighbours_A": {"W": [2.42, 2.43, 2.46, 2.47, 2.5, 2.5, 2.71, 2.9]}, "guest_Voronoi_volume_A3": 14.1, "largest_move_of_the_host_A": 0.84, "guest_Bader_charge_e": -0.52, "segregation_energy_eV": -1.17}}, {"form": "in place of W, 1.3 Å from the plane", "such_places_per_nm2": 4.69, "r²SCAN": {"site_without_the_guest": {"neighbours": "11 W at a mean 2.87 Å", "Voronoi_volume_A3": 16.9}, "guest_to_neighbours_A": {"W": [2.55, 2.62, 2.62, 2.69, 2.7, 2.74, 2.8, 2.93, 2.98, 2.99, 3.07]}, "guest_Voronoi_volume_A3": 15.9, "largest_move_of_the_host_A": 0.14, "guest_Bader_charge_e": -0.54, "segregation_energy_eV": -0.84}}, {"form": "in place of W, 1.4 Å from the plane", "such_places_per_nm2": 4.69, "r²SCAN": {"site_without_the_guest": {"neighbours": "13 W at a mean 2.91 Å", "Voronoi_volume_A3": 16.1}, "guest_to_neighbours_A": {"W": [2.6, 2.67, 2.67, 2.69, 2.69, 2.71, 2.76, 2.81, 3.02, 3.06, 3.06]}, "guest_Voronoi_volume_A3": 15.7, "largest_move_of_the_host_A": 0.11, "guest_Bader_charge_e": -0.5, "segregation_energy_eV": -0.72}}, {"form": "in place of W, 2.0 Å from the plane", "such_places_per_nm2": 4.69, "r²SCAN": {"site_without_the_guest": {"neighbours": "11 W at a mean 2.90 Å", "Voronoi_volume_A3": 17.3}, "guest_to_neighbours_A": {"W": [2.56, 2.61, 2.68, 2.72, 2.73, 2.75, 3.05, 3.06, 3.08, 3.18, 3.2]}, "guest_Voronoi_volume_A3": 17.2, "largest_move_of_the_host_A": 0.13, "guest_Bader_charge_e": -0.46, "segregation_energy_eV": -0.57}}, {"form": "near a site of W, whose atom it has pushed into a hole, 1.2 Å from the plane", "such_places_per_nm2": 4.69, "r²SCAN": {"site_without_the_guest": {"neighbours": "11 W at a mean 2.87 Å", "Voronoi_volume_A3": 16.9}, "guest_off_that_site_A": 1.14, "guest_to_neighbours_A": {"W": [2.45, 2.48, 2.52, 2.61, 2.61, 2.63, 2.64, 2.88]}, "guest_Voronoi_volume_A3": 14.6, "largest_move_of_the_host_but_for_the_pushed_atom_A": 0.36, "guest_Bader_charge_e": -0.49, "segregation_energy_eV": -0.4}}, {"form": "in place of W, 0.6 Å from the plane (the roomiest site)", "such_places_per_nm2": 4.69, "r²SCAN": {"site_without_the_guest": {"neighbours": "12 W at a mean 3.07 Å", "Voronoi_volume_A3": 19.9}, "guest_off_that_site_A": 0.98, "guest_to_neighbours_A": {"W": [2.69, 2.69, 2.72, 2.73, 2.77, 3.01, 3.03, 3.03, 3.19, 3.19, 3.21]}, "guest_Voronoi_volume_A3": 19.3, "largest_move_of_the_host_A": 0.13, "guest_Bader_charge_e": -0.3, "segregation_energy_eV": 0.0}}], "lowest_form": {"segregation_energy_eV": {"r²SCAN": -1.72, "PBEsol": -1.56, "RPBE": -1.53}, "agreement": "The methods agree on the sign. In r²SCAN, PBEsol and RPBE the boundary binds the guest. They span 0.19 eV, or 11% of the largest."}, "cohesion": {"method": "The cell is parted at the weakest cut that was found for the clean boundary (others may be as weak) by 13 Å of vacuum, with a dipole correction, and relaxed. The change in the work of separation is the guest's energy on the faces less that in its lowest form at the boundary (Rice and Wang's measure), so a positive one strengthens it and a negative one embrittles it. This is ideal brittle parting, with no plasticity, and it matters only as far as the guest gathers there. r²SCAN relaxed 2 of the potential's forms on the faces.", "lab_check": "This sort passed its lab check, of the sign of a guest's effect on cohesion in metals. Most of those measurements are loose, and the size of the change is unchecked.", "with_the_guest_in_its_lowest_form_on_or_just_under_either_face": {"form": "added, 0.6 Å beyond the outermost plane of a face", "r²SCAN": {"guest_to_neighbours_A": {"W": [2.56, 2.59, 2.59, 2.61, 2.85, 3.05, 3.05]}, "largest_move_of_the_host_A": 0.13, "guest_Bader_charge_e": -0.54, "change_in_work_function_eV": 0.01, "segregation_energy_eV": -2.87}, "change_in_work_of_separation_eV_per_guest": {"r²SCAN": -1.15, "PBEsol": -1.01, "RPBE": -1.06}, "at_this_coverage": {"r²SCAN": {"J_m2": -0.22, "percent_of_the_clean_work": -4.0}}, "agreement": "The methods agree on the sign. In r²SCAN, PBEsol and RPBE it lowers the work of separation of the boundary. They span 0.14 eV, or 12% of the largest."}, "with_the_guest_left_where_that_cut_finds_it": {"form": "in place of W, 0.2 Å beneath the outermost plane of a face", "r²SCAN": {"site_without_the_guest": {"neighbours": "5 W at a mean 2.68 Å"}, "guest_to_neighbours_A": {"W": [2.54, 2.55, 2.57, 2.58, 2.79]}, "largest_move_of_the_host_A": 0.07, "guest_Bader_charge_e": -0.59, "change_in_work_function_eV": -0.04, "segregation_energy_eV": -2.78}, "change_in_work_of_separation_eV_per_guest": {"r²SCAN": -1.06, "PBEsol": -0.98, "RPBE": -1.01}, "at_this_coverage": {"r²SCAN": {"J_m2": -0.2, "percent_of_the_clean_work": -3.6}}, "agreement": "The methods agree on the sign. In r²SCAN, PBEsol and RPBE it lowers the work of this parting, which isn't the easiest. They span 0.08 eV, or 8% of the largest."}}, "structure": {"about": "The lowest form at the boundary, relaxed in r²SCAN, in Å, from the guest outwards. The boundary is normal to z.", "cell": [[8.963, 0.0, 0.0], [0.0, 9.507, 0.0], [0.0, 0.0, 26.092]], "atoms": "Si 0.00 0.00 0.00; W 0.00 -1.58 -2.01; W 0.00 -1.65 2.00; W 0.00 2.63 0.12; W 2.22 0.54 -1.34; W -2.22 0.54 -1.34; W -2.22 0.48 1.36; W 2.23 0.48 1.36; W 0.00 1.02 2.74; W 0.00 1.09 -2.72; W -2.15 -2.07 0.28; W 2.16 -2.08 0.29; W 2.24 -1.04 -3.50; W -2.24 -1.04 -3.50; W -2.24 -1.10 3.53; W 2.24 -1.10 3.53; W -2.24 3.09 2.03; W 2.24 3.09 2.03; W -2.23 3.14 -2.04; W 2.23 3.14 -2.04; W 0.00 -4.17 -1.35; W 0.00 -4.26 1.39; W -4.48 -0.03 -0.01; W 0.00 -0.49 -5.00; W 0.00 -0.57 5.01; W 0.00 3.65 3.53; W 2.24 1.62 -4.26; W -2.24 1.63 -4.26; W -2.24 1.56 4.28; W 2.24 1.56 4.28; W 2.24 -3.65 -2.74; W -2.24 -3.65 -2.74; W 0.00 3.72 -3.49; W -2.24 -3.72 2.78; W 2.24 -3.72 2.79; W 4.48 -1.61 -2.08; W -4.48 -1.65 2.05; W -4.48 2.64 0.27; W -2.24 4.72 0.00; W 2.24 4.72 0.00; W 0.00 -3.12 -4.26; W 0.00 -3.20 4.30; W 4.48 1.10 -2.74; W -4.48 1.04 2.78; W 0.00 2.07 5.76; W 0.00 2.14 -5.73; W 4.48 -4.18 -1.37; W -4.48 -4.23 1.37; W 2.24 -2.61 -5.74; W -2.24 -2.61 -5.74; W 4.48 -0.49 -5.01; W -2.24 -2.68 5.77; W 2.24 -2.68 5.77; W -4.48 -0.56 5.02; W -4.48 3.65 3.52; W 4.48 3.72 -3.50; W 2.24 0.03 -6.49; W -2.24 0.03 -6.49; W -2.24 -0.04 6.52; W 2.24 -0.04 6.52; W -2.24 4.18 5.02; W 2.24 4.18 5.02; W -2.24 4.26 -5.00; W -4.48 -3.13 -4.28; W 2.24 4.26 -5.00; W -4.48 -3.20 4.30; W 0.00 -2.08 -7.25; W 0.00 -2.15 7.27; W -4.48 2.07 5.77; W 4.48 2.14 -5.75; W 0.00 0.56 -8.00; W 0.00 0.48 8.01; W 0.00 -4.72 -6.49; W -2.24 2.67 -7.24; W 2.24 2.67 -7.24; W 2.24 2.60 7.27; W -2.24 2.60 7.27; W 0.00 4.71 6.53; W 4.48 -2.08 -7.25; W -4.48 -2.15 7.27; W 2.24 -1.57 -8.73; W -2.24 -1.57 -8.73; W -2.24 -1.65 8.75; W 2.24 -1.65 8.75; W 4.48 0.55 -8.00; W 4.48 0.47 8.01; W -4.48 -4.73 -6.49; W 4.48 4.71 6.52; W 0.00 3.11 8.75; W 0.00 3.19 -8.72; W -2.24 -4.20 -8.00; W 2.24 -4.20 -8.00; W -2.24 -4.28 8.01; W 2.24 -4.28 8.01; W 2.24 1.09 -9.49; W -2.24 1.09 -9.49; W -2.24 1.02 9.52; W 2.24 1.01 9.52; W 0.00 -3.66 -9.49; W 0.00 -3.74 9.52; W 0.00 -1.04 -10.23; W -4.48 3.11 8.75; W 4.48 3.19 -8.73; W 0.00 -1.12 10.29; W 0.00 1.59 10.96; W 0.00 1.66 -10.98; W -2.24 3.72 -10.23; W 2.24 3.72 -10.23; W 4.48 -3.66 -9.49; W -2.24 3.63 10.29; W 2.24 3.63 10.29; W -4.48 -3.74 9.52; W 4.48 -1.04 -10.24; W 4.48 -1.12 10.29; W -2.24 -3.17 10.96; W -2.24 -3.10 -10.98; W 2.24 -3.16 10.96; W 2.24 -3.10 -10.98; W -2.24 -0.50 -11.66; W 2.24 -0.50 -11.66; W -2.24 -0.58 11.68; W 2.24 -0.58 11.68; W -4.48 1.59 10.96; W -4.48 1.66 -10.98; W 0.00 4.17 11.68; W 0.00 4.25 -11.66; W 0.00 -2.63 -12.75; W 0.00 0.03 13.04; W -2.24 2.12 -12.75; W 2.24 2.12 -12.75; W -4.48 4.17 11.68; W -4.48 4.25 -11.66; W -4.48 -2.63 -12.75; W -4.48 0.03 13.04; W -2.24 -4.72 13.04; W 2.24 -4.72 13.04"}, "run_times": ["relaxations with the learned potential PET-MAD, which propose the guest's sites, 3 runs (128 to 136 atoms): 152 to 298 s each on 16 vCPUs (AMD EPYC).", "r²SCAN relaxation, 18 runs (128 to 137 atoms): 111 to 1,117 s each on 8 vCPUs (AMD EPYC, Intel Xeon).", "r²SCAN single point, with a search for lower electronic states, in the DFT code, 3 runs (128 to 136 atoms): 31 to 72 s each on one H200.", "r²SCAN single point, with a search for lower electronic states, in the DFT code, 8 runs (128 to 137 atoms): 715 to 1,230 s each on 16 vCPUs (Intel Xeon).", "PBEsol stresses of the perfect crystal, for its lattice, in the DFT code (1 atoms): 4 s on 16 vCPUs (AMD EPYC).", "PBEsol single point, with a search for lower electronic states, in the DFT code (128 atoms): 212 s on 16 vCPUs (Intel Xeon).", "PBEsol single point, with a search for lower electronic states, in the DFT code, 3 runs (128 to 136 atoms): 14 to 39 s each on one H200.", "RPBE stresses of the perfect crystal, for its lattice, in the DFT code (1 atoms): 5 s on 16 vCPUs (AMD EPYC).", "RPBE single point, with a search for lower electronic states, in the DFT code (128 atoms): 123 s on 16 vCPUs (Intel Xeon).", "RPBE single point, with a search for lower electronic states, in the DFT code, 2 runs (128 to 136 atoms): 12 to 27 s each on one H200.", "PBEsol single point, with a search for lower electronic states, in the DFT code, 3 runs (136 to 137 atoms): 20 to 35 s each on one H100.", "RPBE single point, with a search for lower electronic states, in the DFT code, 4 runs (136 to 137 atoms): 20 to 44 s each on one H100.", "r²SCAN single point, with a search for lower electronic states, in the DFT code, 2 runs (136 to 137 atoms): 69 to 76 s each on one H100."]}